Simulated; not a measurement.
{"property": "nucleation of a metal on a surface: a small cluster, flat against heaped", "metal": "Al", "atoms": 2, "substrate": "Rh(111)", "series": ["Al clusters on Rh(111), by the number of atoms", "Clusters of 2 atoms on Rh(111), by the metal", "Clusters of 2 Al atoms, by the substrate"], "slab": "The slab was cut from the bulk crystal, and its lowest 32 atoms are held. Its cell has 64 atoms.", "method": "Plane-wave PAW DFT, with a dipole correction, a 3×3 k-mesh and 0.15 eV of Gaussian smearing, from which the energies are extrapolated to none. PBEsol (cutoff 420 eV) chose the structures. r²SCAN+rVV10 (450 eV) and RPBE (420 eV) relaxed those again wherever they give a value, with no wider search. Each of these has its own lattice constant. In the DFT code each final energy had a search for lower electronic states with collinear spins, which doesn't try every magnetic order. There is no spin–orbit, zero-point or thermal term, and no vibrations were calculated. The free atom is in each method's lowest state, which needn't be the real atom's.", "search": "The learned potentials PET-MAD-S v1.6.0 and PET-OMat-S v1.0.0 (with D3) relaxed 200 random, grown and altered starts, and any that split or came within 4.3 Å of its periodic image was dropped. PBEsol at 420 eV on a 2×2 k-mesh shifted off Γ began to relax 6 of their low structures, and went on with 3, of which 2 had the full settings. A potential also chose some of the relaxations' steps, but every structure here ends on DFT's own forces (at most 0.06 eV/Å, or 0.08 in the other relaxed methods).", "definitions": "A cluster is heaped if an atom sits on top of others, or stands over 1.2 Å above one and clearly further from the slab, so an upright one counts. Any other is called flat, and can be tilted, puckered or even three-dimensional. Either may be a saddle. One under which a bond of the slab has parted counts apart, as reacted. Reactions, alloying and defects weren't searched for. But for their difference, the energies are of the lower of flat and heaped, and a positive binding is a gain.", "known_errors": "This method missed our own marks against measurements. In r²SCAN+rVV10, dimers' binding on metals had a median error of 47% (0.09 eV; always guessing the measured median gives 34%), too strong in 6 of 14, with the right sign in 10 of 11 changes over 0.1 eV. Lone atoms' binding, nearly all on metals, had a median error of 26% (0.53 eV; always guessing the measured median gives 15%), too strong in 21 of 26, with the right sign in 48 of 62 changes over 0.1 eV. Whether the flat cluster of six is the lower gave the observed wetting in 50 of 59 pairs, and wrongly said 'wets' in 9 and 'does not wet' in 0, while guessing that metals alone are wetted gets 50. No nitride, silica or passivated face was among these. A search of twice the effort from another seed, on 25 random pairs of this sort, ended over 0.1 eV lower for 8 of 129 structures and as much higher for 1 (by at most 1.2 eV, or 11% of that one's binding against free atoms). It found 6 forms that the first hadn't, and missed 3. With a denser mesh (and a metal one layer thicker) or a wider sheet, the binding per atom of 12 clusters of four against free atoms moved by at most 0.09 eV (2%). Heaped less flat moved by at most 0.11 eV (10% of its mean size), but for one case whose new search missed the lowest heap, by 2.0 eV.", "doubts": ["Some of these results are doubtful; see the notes after them."], "energies_eV": {"binding per atom, against lone adatoms": {"PBEsol": 0.03, "r²SCAN+rVV10": 0.03, "RPBE": 0.04}, "binding of the last atom, against a lone adatom": {"PBEsol": 0.07, "r²SCAN+rVV10": 0.05, "RPBE": 0.09}, "energy per atom over the bulk metal": {"PBEsol": -0.98, "r²SCAN+rVV10": -1.04, "RPBE": -0.84}, "binding per atom, against free atoms": {"PBEsol": 4.79, "r²SCAN+rVV10": 4.77, "RPBE": 4.0}}, "agreement_on_the_sign": {"binding per atom, against lone adatoms": "too close to tell, as a value is within 0.04 eV of zero"}, "forms_not_found": {"heaped": "The potentials' search gave no heaped structure, so DFT tried none."}, "structures_in_PBEsol": {"surface_cell_ang": [[10.69, 0.0], [5.35, 9.26]], "flat": {"shape": "a line", "raised_atoms": 0, "distances_between_neighbours_ang": [2.81], "each_atom's_nearest_in_the_slab_ang": ["Rh 2.40, Rh 2.42, Rh 2.45", "Rh 2.40, Rh 2.42, Rh 2.45"], "heights_over_the_clean_slab's_highest_atom_but_H_ang": [1.87, 1.87], "largest_move_of_a_slab_atom_but_H_ang": 0.09, "bader_charge_e": 2.36, "atoms'_Hirshfeld_moments_muB": [0.0, 0.0], "moment_of_the_cell_muB": 0.0, "work_function_eV": 4.66, "binding_within_the_cluster_lifted_off_and_frozen_eV": 1.74, "binding_of_that_frozen_cluster_to_the_slab_eV": 7.84, "distance_to_its_periodic_image_ang": 7.9, "atoms_from_its_middle_ang": ["Al 1.41 0.00 0.00", "Al -1.41 0.00 0.00"], "nearest_slab_atoms_ang": ["Rh 2.73 0.83 -1.82", "Rh -2.73 0.83 -1.82", "Rh -1.35 -1.60 -1.82", "Rh 1.34 -1.60 -1.82", "Rh 0.00 0.85 -1.81"]}}, "lone_adatom": {"binding_against_the_free_atom_eV": {"PBEsol": 4.75, "r²SCAN+rVV10": 4.75, "RPBE": 3.96}, "in_PBEsol": {"each_atom's_nearest_in_the_slab_ang": ["Rh 2.40, Rh 2.40, Rh 2.40"], "heights_over_the_clean_slab's_highest_atom_but_H_ang": [1.8], "largest_move_of_a_slab_atom_but_H_ang": 0.09, "bader_charge_e": 1.24, "atoms'_Hirshfeld_moments_muB": [0.0], "moment_of_the_cell_muB": 0.0, "work_function_eV": 4.85}}, "free_atom's_unpaired_electrons": {"PBEsol": 1.0, "r²SCAN+rVV10": 1.0, "RPBE": 1.0}, "bulk_metal_cohesive_energy_eV": {"PBEsol": 3.81, "r²SCAN+rVV10": 3.74, "RPBE": 3.16}, "clean_slab_in_PBEsol": {"work_function_eV": 5.29}, "notes_on_the_results": {"doubts": ["The clean slab is magnetic in r²SCAN+rVV10, which may be an artefact, and the energies there include whatever of that magnetism the metal quenches."]}, "run_times": ["search for a cluster's structures on the learned potential PET-MAD-S v1.6.0, 2 runs (65 to 66 atoms): 155 to 307 s each on 8 vCPUs (AMD EPYC).", "search for a cluster's structures on the learned potential PET-OMat-S v1.0.0, 2 runs (65 to 66 atoms): 88 to 169 s each on 8 vCPUs (AMD EPYC).", "PBEsol points of a first look at a cluster (first steps chosen on PET-MAD-S v1.6.0, corrected to them), in the DFT code, 5 runs (65 to 66 atoms): 54 to 65 s each on 8 vCPUs (AMD EPYC, AMD EPYC 9755).", "PBEsol points of a first look at a cluster (first steps chosen on PET-OMat-S v1.0.0, corrected to them), in the DFT code, 5 runs (65 to 66 atoms): 58 to 151 s each on 8 vCPUs (AMD EPYC, AMD EPYC 9755).", "PBEsol points that relax a cluster, with the search for lower states (first steps chosen on PET-OMat-S v1.0.0, corrected to them), in the DFT code, 2 runs (66 atoms): 329 to 709 s each on 16 vCPUs (AMD EPYC, Intel Xeon).", "r²SCAN+rVV10 points that relax a cluster, with the search for lower states (first steps chosen on PET-OMat-S v1.0.0, corrected to them), in the DFT code (66 atoms): 588 s on 16 vCPUs (AMD EPYC).", "RPBE points that relax a cluster, with the search for lower states (first steps chosen on PET-OMat-S v1.0.0, corrected to them), in the DFT code (66 atoms): 267 s on 16 vCPUs (AMD EPYC).", "PBEsol single points of a cluster lifted off its slab, with the search for lower states, in the DFT code (2 atoms): 70 s on 8 vCPUs (Intel Xeon).", "r²SCAN+rVV10 relaxation of a bulk metal in the DFT code, 2 runs (1 atoms): 7 to 9 s each on 8 vCPUs (AMD EPYC).", "r²SCAN+rVV10 relaxation of a clean slab (64 atoms): 2,355 s on 16 vCPUs (Intel Xeon).", "PBEsol relaxation of a bulk metal in the DFT code, 2 runs (1 atoms): 5 to 8 s each on 8 vCPUs (AMD EPYC).", "PBEsol relaxation of a clean slab, 2 runs (64 atoms): 54 to 600 s each on 16 vCPUs (AMD EPYC, Intel Xeon).", "test of whether clusters break a slab's bonds, on the learned potential PET-MAD-S v1.6.0 (68 atoms): 128 s on 4 vCPUs (AMD EPYC).", "test of whether clusters break a slab's bonds, on the learned potential PET-OMat-S v1.0.0 (68 atoms): 70 s on 4 vCPUs (AMD EPYC).", "PBEsol points that relax a cluster, with the search for lower states (first steps chosen on PET-MAD-S v1.6.0, corrected to them), in the DFT code (65 atoms): 242 s on 16 vCPUs (AMD EPYC).", "r²SCAN+rVV10 points that relax a cluster, with the search for lower states (first steps chosen on PET-MAD-S v1.6.0, corrected to them), in the DFT code (65 atoms): 349 s on 16 vCPUs (AMD EPYC).", "RPBE relaxation of a bulk metal in the DFT code, 2 runs (1 atoms): 6 to 8 s each on 8 vCPUs (AMD EPYC).", "RPBE relaxation of a clean slab, 2 runs (64 atoms): 99 to 563 s each on 16 vCPUs (Intel Xeon).", "RPBE points that relax a cluster, with the search for lower states (first steps chosen on PET-MAD-S v1.6.0, corrected to them), in the DFT code (65 atoms): 238 s on 16 vCPUs (AMD EPYC).", "PBEsol single point of a clean slab, with the search for lower states, in the DFT code (64 atoms): 215 s on 16 vCPUs (AMD EPYC).", "PBEsol states of a free atom in the DFT code (1 atoms): 65 s on 8 vCPUs (AMD EPYC).", "r²SCAN+rVV10 single point of a clean slab, with the search for lower states, in the DFT code (64 atoms): 660 s on 16 vCPUs (Intel Xeon).", "r²SCAN+rVV10 states of a free atom in the DFT code (1 atoms): 222 s on 8 vCPUs (AMD EPYC).", "RPBE single point of a clean slab, with the search for lower states, in the DFT code (64 atoms): 934 s on 16 vCPUs (Intel Xeon).", "RPBE states of a free atom in the DFT code (1 atoms): 41 s on 8 vCPUs (AMD EPYC)."]}